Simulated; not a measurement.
{"formula": "YRhCu4", "space_group": "Cmmm", "property": "orbital make-up of the electronic states", "method": {"name": "r²SCAN, with Löwdin's projections of the states", "program": "our DFT code", "known_error": "In our tests on 61 crystals, our DFT code and VASP agreed within 0.05 eV on a centre and 1 point on a share nine times in ten, but another choice of orbitals often changes a share by 10 to 60% of itself, and typically moves a centre by 0.1 eV, or by 0.3 for an early metal's d and 0.7 for a metal's p."}, "notes": ["Our DFT code projects the states on free atoms' orbitals, made orthogonal by Löwdin's method, and our own script averages over energy, so counts and shares are approximate.", "A shell's centre is the mean energy of the middle 80% of its filled states, over all its element's atoms, and its marks are the means around their 10% and 90% points. Its count includes its share of the bonds, so a formally empty shell has one too.", "Energies are from the Fermi level, and states are counted down to −12 eV, or −17 for Y 4d. A shell may have gaps between its marks, so its centre is a mean and needn't be a level. Weight in a distant band can pull a mark far out, and the centre too.", "Densities of states are of both spins, and are converged to about 5%, except beside narrow peaks and in dips. Those at the Fermi level are averaged over about 0.1 eV, so beside a steep edge they take in its tail.", "The d shell of Y is wide enough to take in part of the neighbours' states, so its weight in the filled states and at the Fermi level can be too high."], "caution": "Some of these results are doubtful; see the notes after them.", "structure": {"cell": {"a": 4.844, "b": 9.186, "c": 3.994}, "sites": [["Y", "2a", 0, 0, 0], ["Rh", "2c", 0.5, 0, 0.5], ["Cu", "4f", 0.25, 0.25, 0.5], ["Cu", "4i", 0, 0.3246, 0]], "relaxed_in": "r²SCAN", "starting_structure": "a guess, made by putting other elements into another crystal's structure, and relaxing or resizing it with learned potentials"}, "values": {"filled_shells": {"Y 4d": {"electrons_per_atom": 2.1, "centre_eV": -2.9, "lower_mark_eV": -5.5, "upper_mark_eV": -0.5}, "Rh 4d": {"electrons_per_atom": 8.6, "centre_eV": -2.28, "lower_mark_eV": -4.5, "upper_mark_eV": -0.9}, "Cu 3d": {"electrons_per_atom": 9.7, "centre_eV": -3.2, "lower_mark_eV": -4.5, "upper_mark_eV": -1.8}}, "states_at_the_fermi_level_per_eV_per_atom": 0.32, "mean_states_per_eV_per_atom_in_ranges_from_the_fermi_level": {"−1.5 to 0 eV": 0.76, "−0.3 to 0 eV": 0.34, "0 to 0.3 eV": 0.36, "0 to 1.5 eV": 0.49}, "shares_at_the_fermi_level_percent": {"Y 4d": 22, "Rh 4d": 20, "Cu 3d": 16, "the rest": 42}, "states_at_the_fermi_level_per_eV_per_atom_of_its_element": {"Y 4d": 0.43, "Rh 4d": 0.39, "Cu 3d": 0.079}}, "ground_state": {"method": "r²SCAN", "program": "our DFT code", "energy_above_hull_meV_per_atom": 0, "magnetic_order": "none"}, "notes_on_the_results": {"notes": ["Within 1.5 eV of the Fermi level the density of states, per eV and atom and averaged over about 0.1 eV, is highest (2.21) at the lower end of that range. Within 1.5 eV of the Fermi level it is lowest (0.32) at the Fermi level.", "The rest of the states lies in shells that aren't named, such as most elements' outer s, or in no orbital, as between the atoms. At the Fermi level it is so large that the named shells are a poor description. Most metals' empty p shells aren't projected on, so their neighbours' counts and shares take in part of that weight.", "The remaining notes are on the crystal's structure and ground state.", "Learned potentials relaxed some other structures of this formula and put them higher, and DFT didn't calculate them, so one may still be lower."]}, "run_times": {"this_property": ["Our DFT code, r²SCAN single point with density of states (6 atoms, 576 k-points, 3,825-point k-mesh for the density of states): 21 s on 16 vCPUs (AMD EPYC)."]}}